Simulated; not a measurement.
{"formula": "ZrNb6Sn6", "space_group": "P6/mmm", "property": "Bader charges", "method": {"name": "r²SCAN, with Bader's analysis of the density", "program": "our DFT code", "known_error": "In our tests on over 100 crystals, our DFT code's and VASP's mean charges of an element differed by 0.01 e in the median, and by about 0.3 e at most, in perchlorates, where our DFT code's match a calculation with all the electrons."}, "notes": ["Sites are numbered by element in the order of the structure's list, and are given only where an element's atoms differ by 0.05 e or more.", "A Bader charge is not an oxidation state: in a salt it's usually smaller, and in an alloy it also counts how the atoms share the space.", "Our own script averages the atoms' charges, and gives any maximum of the density on a bond between two like atoms of a non-metal or metalloid to those atoms.", "Electrons between the atoms, as in an electride, count as an atom's unless the density has a maximum there.", "The values leave out spin–orbit coupling."], "values": {"mean_charges_e": {"Zr": 1.38, "Nb": 0.51, "Sn": -0.74}, "charges_of_unlike_sites_e": {"Sn1": -1.01, "Sn2": -0.46, "Sn3": -0.75}, "mean_basin_volumes_Å3": {"Zr": 17.8, "Nb": 17.0, "Sn": 25.6}}, "structure": {"cell": {"a": 5.735, "c": 9.599}, "sites": [["Zr", "1a", 0, 0, 0], ["Nb", "6i", 0.5, 0, 0.2483], ["Sn", "2c", "1/3", "2/3", 0], ["Sn", "2d", "1/3", "2/3", 0.5], ["Sn", "2e", 0, 0, 0.3177]], "relaxed_in": "r²SCAN", "starting_structure": "a guess, made by putting other elements into another crystal's structure, and relaxing or resizing it with learned potentials"}, "ground_state": {"method": "r²SCAN", "program": "our DFT code", "energy_above_hull_meV_per_atom": 0, "magnetic_order": "none"}, "run_times": {"this_property": ["Our DFT code, r²SCAN single point with Bader charges (13 atoms, 486 k-points): 40 s on 4 vCPUs (AMD EPYC)."]}}